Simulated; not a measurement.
{"title": "Al (adatom) + Ga (top layer) → Al (top layer) + Ga (adatom), on GaP(110)", "sort": "incorporation of an adatom", "process": "epitaxy on GaP from the vapour, or its doping, pretreatment or contamination", "equation": "Al (adatom) + Ga (top layer) → Al (top layer) + Ga (adatom)", "surface": "GaP(110): unreconstructed, and the face of cleavage rather than the usual one of growth. It is clean.", "series": [{"series": "incorporation of an adatom, as the crystal changes (dopant: Al; its sublattice: cation sites; face: (110); cover: none)", "what_changes": "the crystal", "here": "GaP"}, {"series": "incorporation of an adatom, as the dopant changes (its sublattice: cation sites; crystal: GaP; face: (110); cover: none)", "what_changes": "the dopant", "here": "Al"}], "method": {"slab": "The slab has 5 atomic layers, and was built at the bulk's r²SCAN+rVV10 lattice constants. Its lowest layer is held, as is the underside's ending of H. The top's reconstruction and cover were chosen, and weren't tested against others. For this record DFT relaxed all but the 24 held atoms of the slab's 73 (AlGa₃₀P₃₀H₁₂), in a periodic cell of 11.53 by 10.87 Å at 90° (1.25 nm²) that is 22.5 Å high.", "dft": "Plane-wave PAW DFT in our DFT code, with a cutoff of 510 eV (around which the plane waves fade out), a 2×2 mesh of k-points shifted from Γ by 0.5 and 0.5 of a step, Gaussian smearing of 0.02 eV and a dipole correction. Structures were converged on r²SCAN+rVV10's own forces, to 0.03 eV/Å unless a doubt says otherwise, by our optimiser, in which a learned potential only chooses the next point. Each energy is then a single point with a search for lower electronic states, magnetic ones included. The values in HSE06-D3(BJ), rev-vdW-DF2 and RPBE are such single points on r²SCAN+rVV10's structures, and not those methods' own minima or saddles. RPBE has no dispersion term, so can put a state that dispersion binds, as it does a large adsorbed molecule, far too high.", "search": "Where a state's sites or forms were searched, that was done with the potential PET-MAD (PET-MAD-S 1.6, learned from r²SCAN without spin), with D3(BJ) added. DFT relaxed the lowest few, and its lowest is given, passing over any that were seen to have split or swapped atoms. A lower form may exist.", "warnings": "The optimiser's points go through the program's interface for dynamics, which can warn of a trajectory's energy whenever the search jumps to an unrelated structure. A real change of electronic state at a given structure shows against its single point, and is then listed as a doubt."}, "known_errors": ["This sort of energy hasn't been checked against measurements.", "On our structures, mostly of non-metals, VASP's single points repeated 133 of r²SCAN+rVV10's barriers to 0.008 eV on average (1% of their mean size), and 159 reaction energies to 0.012 eV (1%). A finer k-mesh moved such values by under 0.01 eV on average (under 1%), and by 0.17 eV at most.", "Energies are electronic ones, extrapolated to no smearing, with no zero-point, thermal or entropy terms and no spin–orbit coupling. They hold for this slab and coverage, and the slab's size wasn't varied for this case."], "values": [{"quantity": "incorporation energy", "definition": "The change in energy as an adatom of Al and one Ga atom of the top layer swap roles, which is negative where that is favoured. Each adatom is in the lowest place that was found near the site, other than those in which it enters the lattice, which can be lower. No path between the two was calculated.", "eV": {"r²SCAN+rVV10": -0.65, "HSE06-D3(BJ)": -0.72, "rev-vdW-DF2": -0.72, "RPBE": -0.73}, "agreement": "The slab's 3 methods with dispersion agree on the sign, and span 0.07 eV, or 11% of r²SCAN+rVV10's value. RPBE, without dispersion, has the same sign as r²SCAN+rVV10."}], "notes": ["HSE06-D3(BJ)'s values are less sure, since the program warned of the state “Al in the top layer, and the Ga atom that it displaced as an adatom nearby” (dispersion reference change)."], "states": {"about": "All of these are r²SCAN+rVV10's, unless a key names another method. An atom's number is its place in the cell, and a bonded neighbour is any atom within about 1.3 times the sum of the covalent radii, which at a saddle can be a mere contact. Atoms' moments are Hirshfeld's. A slab's gap and edges are those of the whole thin slab at its k-points, surface states and underside included, so they aren't the material's own. Those points omit Γ, so they can overstate even the slab's gap, and serve only to compare states. The dipole is the whole cell's, and is positive where its positive end is on top.", "each": [{"state": "Al as an adatom", "formula": "AlGa₃₀P₃₀H₁₂", "forms_relaxed_by_dft": 2, "bonded_neighbours_Å": {"Al73": "P7 2.45, P9 2.52, P18 2.88, Ga6 2.52", "Ga5": "P3 2.29, P2 2.31, P17 2.33"}, "bader_charges_e": {"Al73": 1.38, "Ga5": 0.83}, "moments_muB": {"cell": 1.0, "Ga10": 0.48}, "gap_eV": {"r²SCAN+rVV10": 0.83, "HSE06-D3(BJ)": 1.1}, "band_edges_from_the_vacuum_eV": {"r²SCAN+rVV10": {"highest_filled": -4.62, "lowest_empty": -3.79}, "HSE06-D3(BJ)": {"highest_filled": -4.68, "lowest_empty": -3.58}}, "dipole_e_Å": -0.1, "positions_Å": "P2 3.84 1.14 15.16; P3 7.70 1.18 15.20; Ga5 5.77 2.27 14.58; Ga6 9.60 2.56 14.96; P7 11.40 6.57 15.09; P9 7.79 6.60 15.03; P17 5.76 4.02 13.05; P18 9.61 3.95 12.97; Al73 9.62 4.98 15.65"}, {"state": "Al in the top layer, and the Ga atom that it displaced as an adatom nearby", "formula": "AlGa₃₀P₃₀H₁₂", "forms_relaxed_by_dft": 4, "bonded_neighbours_Å": {"Ga73": "Ga10 2.71, P2 2.83, P1 2.85", "Al5": "P3 2.31, P17 2.33, P2 2.35"}, "bader_charges_e": {"Ga73": 0.36, "Al5": 2.09}, "moments_muB": {"cell": 1.0, "Ga73": 0.41, "Ga10": 0.22}, "gap_eV": {"r²SCAN+rVV10": 0.85, "HSE06-D3(BJ)": 1.12}, "band_edges_from_the_vacuum_eV": {"r²SCAN+rVV10": {"highest_filled": -4.61, "lowest_empty": -3.76}, "HSE06-D3(BJ)": {"highest_filled": -4.68, "lowest_empty": -3.56}}, "dipole_e_Å": -0.09, "positions_Å": "P1 0.06 1.12 15.10; P2 3.77 1.12 15.10; P3 7.69 1.08 15.19; Al5 5.78 2.23 14.59; Ga10 1.92 -2.83 14.91; P17 5.74 4.00 13.09; Ga73 1.93 -0.58 16.42"}]}, "run_times": ["relaxations with the learned potential PET-MAD and D3(BJ), 2 runs (73 atoms): 109 to 134 s each on 8 vCPUs (AMD EPYC).", "r²SCAN+rVV10 relaxation in our DFT code, with the learned potential PET-MAD choosing the steps, 6 runs (73 atoms): 286 to 652 s each on 16 vCPUs (AMD EPYC, Intel Xeon).", "r²SCAN+rVV10 single point in our DFT code, with a search for lower electronic states, 6 runs (73 atoms): 188 to 324 s each on 16 vCPUs (AMD EPYC, Intel Xeon, Intel Xeon 6975P-C).", "rev-vdW-DF2 single point in our DFT code, with a search for lower electronic states, 2 runs (73 atoms): 165 to 324 s each on 16 vCPUs (AMD EPYC 9755, Intel Xeon).", "RPBE single point in our DFT code, with a search for lower electronic states, 2 runs (73 atoms): 115 to 277 s each on 16 vCPUs (Intel Xeon).", "HSE06-D3(BJ) single point in our DFT code, with a search for lower electronic states, 2 runs (73 atoms): 448 to 772 s each on 16 vCPUs (Intel Xeon)."]}